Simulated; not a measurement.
{"film": "amorphous InGaZnO₄", "defect": "one added F", "series": "Added F atoms in amorphous InGaZnO₄, from site to site", "method": "Plane-wave PAW DFT in our DFT code, at the one k-point (¼, ¼, ¼) and at the film's own fixed lattice. r²SCAN found the structures, with the middle of a smooth cutoff at 330 eV in the searches and then at 540 eV. HSE06, DD-PBE0 and HISS are single points at those structures, at 510 eV. DD-PBE0 has 1/ε∞ = 0.276 of exact exchange, by the film's calculated ε∞, and HISS is a double range-separated hybrid. An even number of electrons was relaxed without spin, and then tested for a lower magnetic state in r²SCAN, but not in the hybrids. \"HSE06, relaxed\" is no single point, but has each structure converged again in HSE06. At each charge DFT relaxed starting structures about the site. Where a first round of those gave a form of the wanted sort, with an even number of electrons, a learned potential proposed more. The lowest form of that sort was taken, which needn't be the lowest in the cell. Where hops were searched, it then settled, step by step, into any lower minimum that it reaches with its charge kept, either over less than 0.2 eV or, if that minimum is no hop away, by a way no higher than its lowest hop. The film wasn't annealed about it. Only the ion F⁻ was searched, between the film's atoms or in the place of an O that it pushes out. The first starts lay within about 3.5 Å of the chosen O, and were followed wherever they relaxed to. A hop moves the defect by over 1.5 Å, or changes which anions are bonded to each other. It keeps its charge all the way, and in r²SCAN has a barrier back of at least 0.15 eV. Ways on which the charge leaves for a band weren't aimed at, and don't count. A move of under 2.5 Å counts only if the ion both loses a metal and gains one. Changing places with an O was hardly searched. A hop may only cross the void that it's in, and leaving that can take several times as much, so the lowest doesn't show how mobile it is. A hop's barrier is r²SCAN's highest saddle over the start, with no zero-point energy or correction for images. Where it has several, those within 0.1 eV of that one were tested too, and some lower ones, as where its prefactor is large. Its rate adds the waiting time over any of them that lengthens the wait by a quarter or more in some method. An untested one may still be the slowest. A rate is along that one way, and counts no time in any minimum but the start. A hop's end may fall further. A single hop may be undone, so these aren't the activation energies of diffusion. Climbing-image nudged elastic bands (NEBs) ran towards the likeliest neighbouring minima. A saddle was sought at each hump, and any that converged was relaxed down both sides, until saddles, or NEBs with no hump, joined the two ends, or a few rounds had run. The lowest hops found are given, with each sort of end in turn. Rates are from harmonic transition-state theory with quantum modes and no thermal expansion, times Skodje and Truhlar's tunnelling factor for a parabolic barrier. A prefactor is one saddle's rate divided by exp(−barrier/kT), so it includes the zero-point energy, which the barrier leaves out. Every method's rate has r²SCAN's prefactor, in which any other mode within 15 cm⁻¹ of zero counts as 15. The modes are the whole cell's, at the lower cutoff. Structures and charges are r²SCAN's. A way that was still unjoined after a few rounds of NEBs was dropped, unless those put it under every joined hop, in which case more were run. In, Ga and Zn count as bonded to O, F or N within 2.65, 2.35 and 2.5 Å, and to Cl within 0.35 more. Two anions are bonded within 2.1 Å, or 2.3 with Cl. A metal's count of O leaves out an added O₂. Its bond to O is broken or made if it passes that length by 0.15 Å on both sides.", "film's_making": "The film is modelled by 8 cubic, periodic and stoichiometric cells of 168 atoms, with no surface and no hydrogen of their own. A learned potential cooled each from a melt, at 10 K/ps from 1,900 to 700 K, at no pressure. r²SCAN relaxed the cells to zero pressure, though a cube keeps a shear stress of about 1 GPa, and aged them: it put a vacancy (neutral, and +2) or a proton at each O, or a hydride beside each metal atom, relaxed, undid that and relaxed again, and kept any form that was over 0.04 eV lower with no O–O or metal–metal bond. A wider search can still find lower ones. A sputtered or ALD film isn't made so, and its structure may differ.", "known_errors": "At 14 sites of seven such defects in two compositions, r²SCAN's search was repeated with about twice the starts and paths. Two, of F and Cl in an O's place, found lower starts and hadn't ended. Of the others' 14 lowest barriers, eight stayed within 0.05 eV, and six fell, by 3 to 23%, so a lower hop is often missed. Converged again in cells four times as large, in r²SCAN at the lower cutoff, 13 barriers moved by 0.06 eV (root mean square; 4% of their mean), and one of them by about 20%. Another, which moves 26 atoms, didn't converge there. At the same structures, 94 r²SCAN barriers, none of them O₂'s, differed in VASP by 0.05 eV (root mean square; 4% of their mean), and the oxide ion's by 9%. Against the RPA at the same structures, 131 barriers of F, Cl, N₂ and the oxide ion differed by 8% in r²SCAN, 4% in HSE06, 5% in DD-PBE0 and 14% in HISS (root mean squares, over their mean of 1.3 eV). These defects' prefactors weren't tested, and nor was the harmonic approximation.", "lab_check": "We know of no measured barrier or rate that is surely this defect's, so these values are unchecked.", "cell": {"atoms": "In24 Ga24 Zn24 O96", "side_Å": 12.92, "film's_density_g/cm³": 5.84}, "site": "cell 3, site 72, an O that was chosen at random, apart from its cell's others, though its defect then led to a lower form of the cell", "charges": [{"charge": "−1", "start": {"it_is": "a fluoride ion", "its_anions": [{"atom": "F", "its_metals_(and_how_many_O_each_has)": "Ga at 1.88 Å (3 O), In at 2.39 Å (5 O)", "Bader_charge_e": -0.8}]}, "search": "21 relaxations at neighbouring places, 36 NEBs and 32 saddles, some of which may be the same", "hops": [{"hop": "F moves to another place", "its_move_Å": 2.04, "its_metals": {"kept": "Ga", "lost": "In", "gained": "In"}, "saddles_on_the_way": 3, "film's_change": {"furthest_move": "F by 2.04 Å", "move_over_0.5_Å": "1 F, 6 O, 2 Ga, 2 Zn and 3 In", "bonds_broken": "4 In–O, 1 Ga–O and 3 Zn–O", "bonds_made": "6 In–O, 2 Ga–O and 2 Zn–O"}, "saddle": {"its_unstable_mode_moves_most": "F", "its_anions": [{"atom": "F", "its_metals_(and_how_many_O_each_has)": "Ga at 1.83 Å (3 O)", "Bader_charge_e": -0.8}], "atoms_within_3.5_Å_of_the_moving_F_xyz": "F 0.00 0.00 0.00; Ga 0.04 -0.66 1.71; O 1.61 0.99 -1.94; O 0.72 -2.28 1.42; In 2.25 -0.89 -1.41; O 0.63 0.65 2.81; O -1.74 -0.77 2.27; Zn -0.05 0.89 -2.86; O -1.63 -0.25 -2.59; O -1.76 -2.64 -0.76; O 2.49 2.07 0.68; Ga -1.13 -2.04 -2.40; Ga -2.93 0.56 1.70; O 0.70 -2.10 -2.63", "imaginary_wavenumber_cm⁻¹": 85}, "end": {"it_is": "a fluoride ion", "its_anions": [{"atom": "F", "its_metals_(and_how_many_O_each_has)": "Ga at 1.99 Å (4 O), In at 2.23 Å (5 O)", "Bader_charge_e": -0.81}]}, "end_over_the_start_eV": {"r²SCAN": 0.29, "HSE06": 0.38, "DD-PBE0": 0.38, "HISS": 0.49, "HSE06, relaxed": 0.4}, "barrier_eV": {"r²SCAN": 0.53, "HSE06": 0.6, "DD-PBE0": 0.61, "HISS": 0.72, "HSE06, relaxed": 0.62}, "barrier's_range_across_methods": {"eV": 0.18, "percent_of_their_mean": 30}, "zero-point_change_eV": -0.02, "rates": {"100 °C": {"prefactor_THz": 5.2, "log10_of_the_rate_per_second": {"r²SCAN": 5.5, "HSE06": 4.7, "DD-PBE0": 4.5, "HISS": 3.1, "HSE06, relaxed": 4.4}, "range_in_decades": 2.5}, "250 °C": {"prefactor_THz": 4.8, "log10_of_the_rate_per_second": {"r²SCAN": 7.6, "HSE06": 6.9, "DD-PBE0": 6.8, "HISS": 5.8, "HSE06, relaxed": 6.7}, "range_in_decades": 1.8}, "400 °C": {"prefactor_THz": 4.6, "log10_of_the_rate_per_second": {"r²SCAN": 8.7, "HSE06": 8.2, "DD-PBE0": 8.1, "HISS": 7.3, "HSE06, relaxed": 8.0}, "range_in_decades": 1.4}}, "notes": ["Much of the cell rearranges on the way, so its barrier and prefactor may depend strongly on the cell's size."]}, {"hop": "F moves to another place", "its_move_Å": 2.05, "its_metals": {"kept": "none", "lost": "InGa", "gained": "InGa"}, "saddles_on_the_way": 6, "at_the_highest": "a rearrangement on the way", "film's_change": {"furthest_move": "F by 2.05 Å", "move_over_0.5_Å": "1 F, 1 Ga, 2 Zn, 4 O and 4 In", "bonds_broken": "5 In–O, 1 Ga–O and 2 Zn–O", "bonds_made": "5 In–O, 2 Ga–O and 2 Zn–O"}, "saddle": {"its_unstable_mode_moves_most": "Zn", "its_anions": [{"atom": "F", "its_metals_(and_how_many_O_each_has)": "In at 2.08 Å (5 O)", "Bader_charge_e": -0.8}], "moving_O's_metals": "Zn at 1.92 Å (4 O), Zn at 1.92 Å (4 O), Zn at 2.02 Å (5 O), In at 2.47 Å (6 O)", "atoms_within_3.5_Å_of_the_moving_O_xyz": "O 0.00 0.00 0.00; Zn 1.19 -1.26 0.82; Zn -0.23 1.46 1.22; Zn 0.98 0.00 -1.77; In -2.10 0.15 -1.29; O -2.12 1.58 0.37; Zn -1.71 -1.75 1.18; O 2.47 -1.14 -0.74; O -0.67 -0.33 -2.78; O -2.25 -1.83 -0.66; O -0.10 -2.63 1.45; O 0.31 3.16 0.35; O 1.05 2.07 -2.39", "imaginary_wavenumber_cm⁻¹": 38}, "end": {"it_is": "a fluoride ion", "its_anions": [{"atom": "F", "its_metals_(and_how_many_O_each_has)": "In at 2.04 Å (4 O), Ga at 2.15 Å (4 O)", "Bader_charge_e": -0.78}]}, "end_over_the_start_eV": {"r²SCAN": 0.53, "HSE06": 0.61, "DD-PBE0": 0.6, "HISS": 0.68, "HSE06, relaxed": 0.63}, "barrier_eV": {"r²SCAN": 0.71, "HSE06": 0.76, "DD-PBE0": 0.77, "HISS": 0.87, "HSE06, relaxed": 0.78}, "barrier's_range_across_methods": {"eV": 0.15, "percent_of_their_mean": 20}, "zero-point_change_eV": -0.03, "other_saddles_that_slow_it": [{"over_r²SCAN's_highest_eV": {"r²SCAN": -0.04, "HSE06": -0.03, "DD-PBE0": -0.02, "HISS": -0.02}, "imaginary_wavenumber_cm⁻¹": 71, "zero-point_change_eV": -0.04, "prefactor_THz": {"100 °C": 12.0, "250 °C": 10.0, "400 °C": 9.6}}, {"over_r²SCAN's_highest_eV": {"r²SCAN": -0.1, "HSE06": -0.1, "DD-PBE0": -0.1, "HISS": -0.11}, "imaginary_wavenumber_cm⁻¹": 64, "zero-point_change_eV": -0.03, "prefactor_THz": {"100 °C": 18.0, "250 °C": 16.0, "400 °C": 15.0}}], "rates": {"100 °C": {"prefactor_THz": 28.0, "log10_of_the_rate_per_second": {"r²SCAN": 3.5, "HSE06": 2.9, "DD-PBE0": 2.7, "HISS": 1.4, "HSE06, relaxed": 2.6}, "range_in_decades": 2.1}, "250 °C": {"prefactor_THz": 25.0, "log10_of_the_rate_per_second": {"r²SCAN": 6.2, "HSE06": 5.7, "DD-PBE0": 5.6, "HISS": 4.6, "HSE06, relaxed": 5.5}, "range_in_decades": 1.5}, "400 °C": {"prefactor_THz": 24.0, "log10_of_the_rate_per_second": {"r²SCAN": 7.6, "HSE06": 7.2, "DD-PBE0": 7.1, "HISS": 6.4, "HSE06, relaxed": 7.1}, "range_in_decades": 1.2}}, "notes": ["Its rates count the other saddles given too, while the barrier and the prefactor beside them are those of r²SCAN's highest alone. A height over it is from single points at both saddles, as the search left them, with spin tested only at a narrow gap. Relaxed HSE06 takes HSE06's."]}], "barriers_of_the_other_hops_that_were_found,_in_r²SCAN_at_the_lower_cutoff_eV": [1.19, 1.25, 1.34, 1.63], "notes": ["r²SCAN's search also met a minimum 0.38 eV under the start, with the defect 5.6 Å away and 12 of the atoms moved by over 0.5 Å."]}], "note_on_the_runs": "A run of rough relaxations has up to four, with the time of all and the steps of the longest.", "run_times": ["rough r²SCAN relaxations of a search, in our DFT code, 6 runs (169 atoms): 277 to 773 s each on 4 vCPUs (AMD EPYC).", "rough r²SCAN bands, with their saddles and descents, in our DFT code, 36 runs (169 atoms): 134 to 9,460 s each on 4 vCPUs (AMD EPYC, Intel Xeon).", "r²SCAN saddle search and single point, in our DFT code, 2 runs (169 atoms): 416 to 550 s each on 8 vCPUs (Intel Xeon).", "single points in HSE06, DD-PBE0, HISS, with the search for lower states, in our DFT code, 4 runs (169 atoms): 45 to 59 s each on one H100.", "HSE06 saddle search and single point, in our DFT code, 2 runs (169 atoms): 31 to 33 s each on one H100.", "r²SCAN relaxation and single point, in our DFT code, 2 runs (169 atoms): 368 to 426 s each on 8 vCPUs (Intel Xeon).", "HSE06 relaxation and single point, in our DFT code, 2 runs (169 atoms): 25 to 29 s each on one H100.", "the whole cell's rough r²SCAN force constants, by finite differences, in our DFT code, 5 runs (169 atoms): 210 to 239 s each on one H100.", "single points in r²SCAN, HSE06, DD-PBE0, HISS, with the search for lower states, in our DFT code, 3 runs (169 atoms): 41 to 64 s each on one H100."]}